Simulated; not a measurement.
{"formula": "InNb3(PO4)6", "space_group": "R3", "property": "elastic stiffness", "method": {"name": "r²SCAN, from the stresses under strains of about 1% with the atoms relaxed, at 0 K", "program": "dft", "known_error": "In our tests of r²SCAN on semiconductors and insulators without moments, the bulk modulus was typically 6% from the measured one (167 crystals), and the shear modulus 4%, mostly too high (57)."}, "notes": ["The constants are the independent ones, in Voigt's notation, with x along a and y in the plane of a and b.", "The first three moduli are a polycrystal's, as Hill's means of Reuss's and Voigt's bounds, and they give the sound speeds and the Debye temperature. The hydrostatic bulk modulus is a single crystal's, in the limit of zero pressure. The minimum conductivity is Cahill's estimate of what vibrations alone would carry in the same solid fully disordered, at high temperature, and isn't the crystal's.", "An elastically stable crystal can still have unstable vibrations.", "The remaining notes are on the crystal's structure and ground state.", "In a wide-gap oxide of Ti, V, Nb, Ta, Mo or W, the gap in r²SCAN is typically 0 to 15% below the measured edge of absorption, by our tests."], "structure": {"cell": {"a": 8.691, "c": 22.373}, "sites": [["In", "3a", 0, 0, 0.0006], ["Nb", "3a", 0, 0, 0.2186], ["Nb", "3a", 0, 0, 0.5009], ["Nb", "3a", 0, 0, 0.7171], ["P", "9b", 0.0019, 0.7181, 0.1087], ["P", "9b", 0.0557, 0.3834, 0.2763], ["O", "9b", 0.0058, 0.8136, 0.4545], ["O", "9b", 0.0174, 0.1902, 0.2689], ["O", "9b", 0.0531, 0.8432, 0.7647], ["O", "9b", 0.0616, 0.8388, 0.0558], ["O", "9b", 0.1589, 0.481, 0.2199], ["O", "9b", 0.1594, 0.6873, 0.8322], ["O", "9b", 0.1704, 0.4432, 0.6143], ["O", "9b", 0.1803, 0.4631, 0.3308]], "relaxed_in": "r²SCAN", "starting_structure": "a guess, made by putting other elements into another crystal's structure, and relaxing or resizing it with learned potentials"}, "values": {"bulk_modulus_GPa": 58.1, "shear_modulus_GPa": 39.4, "young_modulus_GPa": 96.4, "poisson_ratio": 0.22, "elastically_stable": true, "elastic_constants_GPa": {"C11": 126, "C12": 24.1, "C13": 42.8, "C33": 66.4, "C44": 48.6, "C14": -11.5, "C15": 0.5}, "density_g_per_cm3": 3.28, "hydrostatic_bulk_modulus_GPa": 56.4, "bulk_modulus_bounds_GPa": [56.4, 59.8], "shear_modulus_bounds_GPa": [35.2, 43.6], "universal_anisotropy_index": 1.2, "bulk_over_shear_modulus": 1.47, "young_moduli_along_x_y_z_GPa": [95.7, 95.7, 42.0], "linear_compressibilities_along_x_y_z_per_TPa": [3.74, 3.74, 10.2], "longitudinal_sound_speed_km_per_s": 5.81, "transverse_sound_speed_km_per_s": 3.47, "mean_sound_speed_km_per_s": 3.84, "debye_temperature_K": 470, "minimum_lattice_thermal_conductivity_W_per_m_K": 1.2}, "ground_state": {"method": "r²SCAN", "program": "dft", "energy_above_hull_meV_per_atom": 0, "magnetic_order": "none"}, "run_times": {"this_property": ["r²SCAN relaxation in a fixed cell for the elastic constants, 5 runs (34 atoms, 50 k-points): from 37 s (4 steps) to 5.4 min (11 steps) on 16 vCPUs, summing to 18 min."]}}